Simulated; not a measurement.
{"series": "Wet etching by OH⁻, with 3 further water molecules: Si–H, with H or F on the centre", "what_changes": "the number of F groups on the centre", "about": "These values are gathered from the members' own records, and the series may have further members that aren't given here. A pair of members is compared in the methods that have both. The methods disagree on it if two put it in opposite orders, each by more than any stated margin, and it's otherwise too close to tell if one is within that margin. Signs are counted likewise. A percentage is null where the mean size is within the margin. Agreement between methods doesn't show that they're right.", "quantities": [{"quantity": "the free-energy barrier at 25 °C, in kJ/mol, as the largest rise from the separate reactants, their complex or an intermediate", "methods_and_checks": ["Each cluster is a free molecule, whose name gives the bond that breaks after a dash, or as atoms 1 and 2 of its SMILES, and one step's rate isn't a film's etch rate. The functionals' values are def2-TZVPD single points by PySCF 2.15.1, in SMD water unless another continuum is named, on B3LYP-D4's structures, which a learned potential proposed, and with B3LYP-D4's vibrations. Any CCSD(T) is Psi4 1.11's DLPNO, with MP2's correction to the basis limit and ωB97M-V's solvation. The separate reactants are the cluster alone, and the etchant with its waters, each at 1 mol/L but for water, which is pure. Every method's barrier is along the path whose top is the lowest found by ωB97M-V, though it may start from a minimum beside that path, and every method's highest free energy is on that same path, which needn't be the lowest by the other methods. These calculations missed their check against measurements. ωB97M-V's barriers are 13 kJ/mol (17%) off on average for molecules in water, and order 49 of 53 clearly different pairs rightly, but its differences are about as far off as the measured ones are large. Against films' etch rates it's 27 kJ/mol (30%) off for Si, Ge and their compounds, and 44 (54%) too low for metals' oxides. It orders only 24 of 35 clear pairs of films rightly, and wrongly makes nitride faster than silica in dilute HF, and Ge slower than Si in H₂O₂.", "Water's own path also runs in such a bath, so a barrier above water's doesn't mean that this etchant slows the step."], "members": [{"member": "SiH₃–H", "note": "Associative.", "ωB97M-V": 65.7, "PBE0-D3(BJ)": 63.9, "r²SCAN-D4": 60.7, "LC-ωPBE-D3(BJ)": 72.5, "CCSD(T)": 73.6, "ωB97M-V in C-PCM": 63.8}, {"member": "SiH₂F–H", "note": "Associative.", "ωB97M-V": 59.0, "PBE0-D3(BJ)": 48.5, "r²SCAN-D4": 36.7, "LC-ωPBE-D3(BJ)": 59.9, "CCSD(T)": 61.7, "ωB97M-V in C-PCM": 57.8}, {"member": "SiHF₂–H", "note": "Associative. Its record lists a doubt.", "ωB97M-V": 78.8, "PBE0-D3(BJ)": 71.4, "r²SCAN-D4": 63.2, "LC-ωPBE-D3(BJ)": 84.5, "CCSD(T)": 84.6, "ωB97M-V in C-PCM": 76.3}, {"member": "SiF₃–H", "note": "Associative.", "ωB97M-V": 97.7, "PBE0-D3(BJ)": 92.4, "r²SCAN-D4": 78.0, "LC-ωPBE-D3(BJ)": 94.8, "CCSD(T)": 110.1, "ωB97M-V in C-PCM": 109.4}], "agreement": {"margin": 4.0, "all methods": {"on_each_member's_sign": {"agree": 4, "disagree": 0}, "on_each_pair's_order": {"agree": 5, "disagree": 0, "too_close_to_tell": 1}}, "PBE0-D3(BJ) against ωB97M-V": {"on_each_member's_sign": {"agree": 4, "disagree": 0}, "on_each_pair's_order": {"agree": 6, "disagree": 0}, "mean_difference": -6.25, "mean_absolute_difference_as_percent_of_the_mean_size": 8.3, "mean_absolute_difference_in_changes_between_members_as_percent_of_their_mean_size": 21.8}, "r²SCAN-D4 against ωB97M-V": {"on_each_member's_sign": {"agree": 4, "disagree": 0}, "on_each_pair's_order": {"agree": 5, "disagree": 0, "too_close_to_tell": 1}, "mean_difference": -15.6, "mean_absolute_difference_as_percent_of_the_mean_size": 20.8, "mean_absolute_difference_in_changes_between_members_as_percent_of_their_mean_size": 43.3}, "LC-ωPBE-D3(BJ) against ωB97M-V": {"on_each_member's_sign": {"agree": 4, "disagree": 0}, "on_each_pair's_order": {"agree": 6, "disagree": 0}, "mean_difference": 2.62, "mean_absolute_difference_as_percent_of_the_mean_size": 5.4, "mean_absolute_difference_in_changes_between_members_as_percent_of_their_mean_size": 26.2}, "CCSD(T) against ωB97M-V": {"on_each_member's_sign": {"agree": 4, "disagree": 0}, "on_each_pair's_order": {"agree": 6, "disagree": 0}, "mean_difference": 7.2, "mean_absolute_difference_as_percent_of_the_mean_size": 9.6, "mean_absolute_difference_in_changes_between_members_as_percent_of_their_mean_size": 24.1}, "ωB97M-V in C-PCM against ωB97M-V": {"on_each_member's_sign": {"agree": 4, "disagree": 0}, "on_each_pair's_order": {"agree": 6, "disagree": 0}, "mean_difference": 1.52, "mean_absolute_difference_as_percent_of_the_mean_size": 5.7, "mean_absolute_difference_in_changes_between_members_as_percent_of_their_mean_size": 33.5}}}, {"quantity": "the path's highest free energy above the separate reactants at 25 °C, in kJ/mol", "methods_and_checks": ["Each cluster is a free molecule, whose name gives the bond that breaks after a dash, or as atoms 1 and 2 of its SMILES, and one step's rate isn't a film's etch rate. The functionals' values are def2-TZVPD single points by PySCF 2.15.1, in SMD water unless another continuum is named, on B3LYP-D4's structures, which a learned potential proposed, and with B3LYP-D4's vibrations. Any CCSD(T) is Psi4 1.11's DLPNO, with MP2's correction to the basis limit and ωB97M-V's solvation. The separate reactants are the cluster alone, and the etchant with its waters, each at 1 mol/L but for water, which is pure. Every method's barrier is along the path whose top is the lowest found by ωB97M-V, though it may start from a minimum beside that path, and every method's highest free energy is on that same path, which needn't be the lowest by the other methods. These calculations missed their check against measurements. ωB97M-V's barriers are 13 kJ/mol (17%) off on average for molecules in water, and order 49 of 53 clearly different pairs rightly, but its differences are about as far off as the measured ones are large. Against films' etch rates it's 27 kJ/mol (30%) off for Si, Ge and their compounds, and 44 (54%) too low for metals' oxides. It orders only 24 of 35 clear pairs of films rightly, and wrongly makes nitride faster than silica in dilute HF, and Ge slower than Si in H₂O₂.", "Water's own path also runs in such a bath, so a barrier above water's doesn't mean that this etchant slows the step."], "members": [{"member": "SiH₃–H", "ωB97M-V": 65.7, "PBE0-D3(BJ)": 63.9, "r²SCAN-D4": 60.7, "LC-ωPBE-D3(BJ)": 72.5, "CCSD(T)": 73.6, "ωB97M-V in C-PCM": 63.8}, {"member": "SiH₂F–H", "ωB97M-V": 37.5, "PBE0-D3(BJ)": 33.1, "r²SCAN-D4": 31.3, "LC-ωPBE-D3(BJ)": 41.3, "CCSD(T)": 44.0, "ωB97M-V in C-PCM": 38.0}, {"member": "SiHF₂–H", "ωB97M-V": 32.0, "PBE0-D3(BJ)": 32.9, "r²SCAN-D4": 30.3, "LC-ωPBE-D3(BJ)": 34.0, "CCSD(T)": 33.6, "ωB97M-V in C-PCM": 34.7}, {"member": "SiF₃–H", "ωB97M-V": 32.2, "PBE0-D3(BJ)": 34.3, "r²SCAN-D4": 29.7, "LC-ωPBE-D3(BJ)": 35.1, "CCSD(T)": 40.9, "ωB97M-V in C-PCM": 36.7}], "agreement": {"margin": 4.0, "all methods": {"on_each_member's_sign": {"agree": 4, "disagree": 0}, "on_each_pair's_order": {"agree": 3, "disagree": 0, "too_close_to_tell": 3}}, "PBE0-D3(BJ) against ωB97M-V": {"on_each_member's_sign": {"agree": 4, "disagree": 0}, "on_each_pair's_order": {"agree": 3, "disagree": 0, "too_close_to_tell": 3}, "mean_difference": -0.8, "mean_absolute_difference_as_percent_of_the_mean_size": 5.5, "mean_absolute_difference_in_changes_between_members_as_percent_of_their_mean_size": 20.9}, "r²SCAN-D4 against ωB97M-V": {"on_each_member's_sign": {"agree": 4, "disagree": 0}, "on_each_pair's_order": {"agree": 3, "disagree": 0, "too_close_to_tell": 3}, "mean_difference": -3.85, "mean_absolute_difference_as_percent_of_the_mean_size": 9.2, "mean_absolute_difference_in_changes_between_members_as_percent_of_their_mean_size": 15.0}, "LC-ωPBE-D3(BJ) against ωB97M-V": {"on_each_member's_sign": {"agree": 4, "disagree": 0}, "on_each_pair's_order": {"agree": 5, "disagree": 0, "too_close_to_tell": 1}, "mean_difference": 3.87, "mean_absolute_difference_as_percent_of_the_mean_size": 9.3, "mean_absolute_difference_in_changes_between_members_as_percent_of_their_mean_size": 14.4}, "CCSD(T) against ωB97M-V": {"on_each_member's_sign": {"agree": 4, "disagree": 0}, "on_each_pair's_order": {"agree": 4, "disagree": 0, "too_close_to_tell": 2}, "mean_difference": 6.17, "mean_absolute_difference_as_percent_of_the_mean_size": 14.8, "mean_absolute_difference_in_changes_between_members_as_percent_of_their_mean_size": 21.3}, "ωB97M-V in C-PCM against ωB97M-V": {"on_each_member's_sign": {"agree": 4, "disagree": 0}, "on_each_pair's_order": {"agree": 3, "disagree": 0, "too_close_to_tell": 3}, "mean_difference": 1.45, "mean_absolute_difference_as_percent_of_the_mean_size": 5.7, "mean_absolute_difference_in_changes_between_members_as_percent_of_their_mean_size": 20.1}}}]}